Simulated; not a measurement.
{"formula": "FrBaAsSe4", "space_group": "P2_1/m", "property": "orbital make-up of the electronic states", "method": {"name": "r²SCAN+rVV10, with Löwdin's projections of the states", "program": "our DFT code", "known_error": "In our tests on 61 crystals, our DFT code and VASP agreed within 0.05 eV on a centre and 1 point on a share nine times in ten, but another choice of orbitals often changes a share by 10 to 60% of itself, and typically moves a centre by 0.1 eV, or by 0.3 for an early metal's d and 0.7 for a metal's p."}, "notes": ["Our DFT code projects the states on free atoms' orbitals, made orthogonal by Löwdin's method, and our own script averages over energy, so counts and shares are approximate.", "A shell's centre is the mean energy of the middle 80% of its filled states, over all its element's atoms, and its marks are the means around their 10% and 90% points. Its count includes its share of the bonds, so a formally empty shell has one too.", "Energies are from the valence-band top, and states are counted down to −17 eV. A shell may have gaps between its marks, so its centre is a mean and needn't be a level. Weight in a distant band can pull a mark far out, and the centre too.", "The shares of the highest filled and the lowest empty state are means over any states that are degenerate with them. Those within 0.3 eV can differ, since a flatter band nearby can outweigh that state.", "The rest of the states lies in shells that aren't named, such as most elements' outer s, or in no orbital, as between the atoms. Most metals' empty p shells aren't projected on, so their neighbours' counts and shares take in part of that weight.", "The empty d shell of Ba is projected on for the shares, and not for the counts.", "The d shell of Ba is wide enough to take in part of the neighbours' states, so its weight in the filled states can be too high.", "These states are calculated without spin–orbit coupling, which would split Ba 5p and Se 4p.", "The remaining notes are on the crystal's structure and ground state.", "Nearly all the compounds of Fr from which the hull is built are copies of like elements' compounds, so a missing competing phase is likelier than usual.", "The gap in r²SCAN+rVV10 is typically 20 to 30% too narrow, by our tests."], "values": {"filled_shells": {"Ba 5p": {"electrons_per_atom": 6.0, "centre_eV": -12.29, "lower_mark_eV": -12.9, "upper_mark_eV": -11.7}, "As 4s": {"electrons_per_atom": 1.5, "centre_eV": -12.44, "lower_mark_eV": -14.9, "upper_mark_eV": -8.7}, "As 4p": {"electrons_per_atom": 2.9, "centre_eV": null, "lower_mark_eV": null, "upper_mark_eV": -3.9}, "Se 4p": {"electrons_per_atom": 4.8, "centre_eV": -1.64, "lower_mark_eV": -4.8, "upper_mark_eV": -0.5}}, "shares_within_0.3_eV_of_the_valence_band_top_percent": {"Se 4p": 95, "Ba 5d": 3, "the rest": 2}, "shares_within_0.3_eV_of_the_conduction_band_bottom_percent": {"Se 4p": 60, "As 4s": 25, "Ba 5d": 4, "As 4p": 1, "the rest": 10}, "shares_of_the_highest_filled_state_percent": {"Se 4p": 97, "Ba 5d": 1, "the rest": 2}, "shares_of_the_lowest_empty_state_percent": {"Se 4p": 59, "As 4s": 27, "Ba 5d": 5, "the rest": 9}}, "structure": {"cell": {"a": 6.828, "b": 7.269, "c": 10.314, "beta": 110.74}, "sites": [["Fr", "2e", 0.1832, 0.25, 0.4114], ["Ba", "2e", 0.2826, 0.25, 0.9659], ["As", "2e", 0.6665, 0.25, 0.7932], ["Se", "2e", 0.8401, 0.25, 0.0346], ["Se", "2e", 0.8899, 0.25, 0.6716], ["Se", "4f", 0.4555, 0.509, 0.7475]], "relaxed_in": "r²SCAN+rVV10", "starting_structure": "a guess, made by putting other elements into another crystal's structure, with its cell estimated from like compounds, by learned potentials and a fit to DFT's volumes"}, "ground_state": {"method": "r²SCAN+rVV10", "program": "our DFT code", "energy_above_hull_meV_per_atom": 0, "magnetic_order": "none"}, "notes_on_the_results": {"notes": ["Part of As 4p lies far down, among the s bands, which pull its lower mark down to −12.5 eV, and can pull its centre too, which comes out at −5.85 eV, so neither is given as a value.", "The highest energy at which Ba 5p holds most of the states is −11.60 eV, and the next band begins 2.50 eV above that."]}, "run_times": {"this_property": ["Our DFT code, r²SCAN+rVV10 single point with density of states, 2 runs (14 atoms, 48 k-points, 432-point k-mesh for the density of states): 71 s to 1.8 min each on 16 vCPUs (Intel Xeon).", "Of these, the runs added for the analysis of the shells (methods run: r²SCAN+rVV10) used 19 vCPU-minutes.", "Of these, the runs added for the analysis of the band edges (methods run: r²SCAN+rVV10) used 28 vCPU-minutes.", "A calculation may also rest on runs that weren't added for it."]}}